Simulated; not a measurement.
{"material": "P6₃mc AlN(10-10) on Pnma Sr₂Ge(100)", "family": "junctions of semiconductors and insulators", "design": {"substrate": "Sr2Ge", "film": "AlN", "fit": 1}, "method": "One abrupt interface between two stoichiometric slabs in vacuum, at 0 K, with the film strained to the substrate. Indices are on the axes of each space group's standard setting. Each crystal was relaxed beforehand in r²SCAN+rVV10 in VASP. The learned potential PET-MAD ranked its faces and endings, and with D3 chose the arrangement, and but for magnetic metals and some other magnets set the film's thinning and inner displacements and each slab's far face, which DFT holds as they are. r²SCAN+rVV10 in our DFT code (PAW, 480 eV, dipole correction) relaxed up to 6 Å on each side of the interface, and the same atoms of each slab alone, for up to three pairs of endings. The values are those of the pair with the highest work of separation less the cost of its two cuts, which is the potential's less what the bare slabs gain in DFT. Band edges are those of the unstrained bulk crystals in HSE06, plus any spin–orbit shift from r²SCAN in VASP, lined up by the atoms' potentials in each slab's middle, and followed to the interface along any field there.", "check_against_measurements": {"summary": "The valence offsets were compared with published measurements on 103 pairs, whatever face was measured, and the conduction offsets on 40, many of them derived from measured gaps. They were 0.91 and 0.93 eV off (root mean square). Half of the valence offsets were within 0.38 eV, but 19 missed by over 1 eV, and the worst by 3.9 eV. Sorted afterwards, those with a face that is said to be made neutral by a partly filled plane, or with a warning of a field, did no better than predicting no change, and those with a gap of over 6 eV were about 1.2 eV off. The work and the dipole are unchecked. About a fifth of the library was added after this comparison: most of its magnets, ordered alloys and semimetals, every crystal of over 24 atoms, and those with Pr, Nd or a noble gas.", "properties": {"valence offset": {"bar": "missed, with a mean error in a change of 0.92 eV, against a bar of 0.35 and 1.76 for predicting no change", "least_change_taken_as_resolved": "0.95 eV"}, "conduction offset": {"bar": "missed, with a mean error in a change of 0.70 eV, against a bar of 0.35 and 1.42 for predicting no change", "least_change_taken_as_resolved": "0.95 eV"}}}, "warnings": ["Nothing tests how far the two crystals would react in time, or whether this interface could be grown. Other faces, endings or oxygen contents can give very different values."], "substrate": {"formula": "Sr2Ge", "space_group": "Pnma", "lattice_lengths_A": [8.11, 5.14, 9.569], "face": "(100)", "cells_in_the_ending": 1, "outer_planes_before_relaxing": "Sr, Sr at 1.1 Å, Ge₂ at 1.9 Å, Sr at 2.7 Å", "on_the_relaxed_bare_face": "each element's outermost atom lies at a depth of 0.0 Å for Sr and 1.3 Å for Ge", "hse06_gap_eV": 0.78, "r2scan_rvv10_gap_without_spin_orbit_coupling_eV": 0.64, "spin_orbit_coupling_included": true, "bare_ionisation_energy_eV": 2.41, "bare_electron_affinity_eV": 1.63}, "film": {"formula": "AlN", "space_group": "P6_3mc", "lattice_lengths_A": [3.102, 3.102, 4.972], "face": "(10-10)", "cells_in_the_ending": 1, "outer_planes_before_relaxing": "AlN, AlN at 0.9 Å, AlN at 2.7 Å", "on_the_relaxed_bare_face": "each element's outermost atom lies at a depth of 0.0 Å for N and 0.2 Å for Al", "note": "The lattice lengths are the unstrained crystal's, and the bare levels the strained film's.", "hse06_gap_eV": 5.64, "r2scan_rvv10_gap_without_spin_orbit_coupling_eV": 4.88, "spin_orbit_coupling_included": false, "bare_ionisation_energy_eV": 6.94, "bare_electron_affinity_eV": 1.29}, "fit": "3 cells of AlN(10-10) on 1 of Sr₂Ge(100), with [0001] along [010], in 49.2 Å² and 120 atoms; the film is strained by +3.4% and +2.8% in the plane and −1.5% along its normal", "values": {"valence_offset_eV": -3.32, "conduction_offset_eV": 1.54, "work_of_separation_J_per_m2": 1.4, "shortest_distance_across_A": 2.55, "interface_dipole_eV": 1.21, "alignment": "straddling (type I), with the lower conduction edge in Sr₂Ge and the higher valence edge in Sr₂Ge"}, "standard_errors": {}, "definitions": {"valence_offset_eV": "The film's valence edge less the substrate's.", "conduction_offset_eV": "The film's conduction edge less the substrate's.", "work_of_separation_J_per_m2": "The energy to part the interface into two relaxed slabs, with the film still strained.", "shortest_distance_across_A": "The shortest distance between an atom of the substrate and one of the film.", "interface_dipole_eV": "How far joining raises the film's levels against the substrate's, from where a common vacuum level puts them."}, "search": ["the learned potential PET-MAD, with D3's dispersion, relaxed 32 placings, and has a work of separation of 1.48 J/m² for this one", "Sr₂Ge ends, before relaxing and in one cell of its face, in Sr, Sr at 1.1 Å, Ge₂ at 1.9 Å, Sr at 2.7 Å", "AlN ends, before relaxing and in one cell of its face, in AlN, AlN at 0.9 Å, AlN at 2.7 Å"], "other_endings": [], "bonding": "shortest distance across 2.55 Å (N–Sr, the film's atom first); contacts within 1.17 times their covalent radii and 0.7 Å of both atoms' shortest: N–Sr 8.1 per nm² at 2.55–3.05 Å, Al–Ge 2.0 per nm² at 2.79 Å, Al–Sr 4.1 per nm² at 2.96–3.12 Å", "structure": {"cell_A": [[5.14, 0.0, 0.0], [0.0, 9.569, 0.0], [0.0, 0.0, 56.0]], "symbols": "Sr Sr Ge Ge Sr Sr Sr Sr Ge Ge Sr Sr Sr Sr Ge Ge Sr Sr Sr Sr Ge Ge Sr Sr Sr Sr Ge Ge Sr Sr Sr Sr Ge Ge Sr Sr Al N Al N Al N Al N Al N Al N Al N Al N Al N Al N Al N Al N Al N Al N Al N Al N Al N Al N Al N Al N Al N Al N Al N Al N Al N Al N Al N Al N Al N Al N Al N Al N Al N Al N Al N Al N Al N Al N Al N Al N Al N Al N", "substrate_atoms": 36, "positions_from_the_learned_potential_A": [[1.29, 7.73, 7.05], [1.28, 3.78, 7.53], [3.86, 5.86, 8.28], [1.29, 0.98, 8.75], [3.86, 9.0, 9.4], [3.86, 3.12, 10.38], [1.29, 6.47, 10.74], [1.28, 0.75, 11.91], [3.86, 8.6, 12.61], [1.29, 3.81, 12.66], [3.86, 5.54, 13.43], [3.86, 1.68, 14.51], [1.29, 7.89, 14.81], [1.29, 4.03, 15.9], [3.86, 5.76, 16.66], [1.29, 0.97, 16.72], [3.86, 8.82, 17.49], [3.86, 3.11, 18.57], [1.29, 6.46, 18.87], [1.29, 0.75, 19.95], [3.86, 8.6, 20.72], [1.29, 3.81, 20.77], [3.86, 5.54, 21.54], [3.86, 1.68, 22.62], [1.29, 7.89, 22.92], [1.29, 4.03, 24.01], [3.86, 5.76, 24.77], [1.29, 0.97, 24.83], [3.85, 8.8, 25.53], [3.86, 3.09, 26.72], [1.26, 6.43, 27.22], [1.28, 0.52, 28.09], [3.87, 8.47, 28.58], [1.24, 3.7, 29.3], [3.8, 5.7, 30.16], [3.79, 1.93, 30.34], [3.5, 2.13, 48.8], [1.73, 2.13, 48.95], [1.1, 0.53, 48.27], [4.29, 0.53, 48.24], [3.61, 0.53, 46.38], [1.68, 0.53, 46.39], [1.07, 8.51, 45.57], [4.26, 8.51, 45.58], [3.62, 2.13, 43.78], [1.68, 2.13, 43.77], [1.05, 0.53, 42.91], [4.25, 0.53, 42.92], [3.62, 0.53, 41.14], [1.68, 0.53, 41.12], [1.05, 8.51, 40.27], [4.25, 8.51, 40.28], [3.62, 2.13, 38.49], [1.68, 2.13, 38.48], [1.05, 0.53, 37.62], [4.25, 0.53, 37.64], [3.63, 0.53, 35.86], [1.68, 0.54, 35.8], [1.03, 8.51, 35.03], [4.24, 8.51, 34.97], [3.63, 2.17, 33.28], [1.69, 2.15, 33.14], [0.91, 0.55, 32.62], [4.25, 0.58, 32.45], [3.5, 5.32, 48.8], [1.73, 5.32, 48.95], [1.1, 3.72, 48.27], [4.29, 3.72, 48.24], [3.61, 3.72, 46.38], [1.68, 3.72, 46.39], [1.07, 2.13, 45.57], [4.26, 2.13, 45.58], [3.62, 5.32, 43.78], [1.68, 5.32, 43.77], [1.05, 3.72, 42.91], [4.25, 3.72, 42.92], [3.62, 3.72, 41.14], [1.68, 3.72, 41.12], [1.05, 2.13, 40.27], [4.25, 2.13, 40.28], [3.62, 5.32, 38.49], [1.68, 5.32, 38.48], [1.05, 3.72, 37.62], [4.25, 3.72, 37.64], [3.62, 3.73, 35.88], [1.69, 3.73, 35.82], [1.04, 2.16, 35.0], [4.25, 2.14, 35.04], [3.62, 5.27, 33.23], [1.68, 5.31, 33.13], [0.97, 3.73, 32.18], [4.23, 3.71, 32.36], [3.5, 8.51, 48.8], [1.73, 8.51, 48.95], [1.1, 6.91, 48.27], [4.29, 6.91, 48.24], [3.61, 6.91, 46.38], [1.68, 6.91, 46.39], [1.07, 5.32, 45.57], [4.26, 5.32, 45.58], [3.62, 8.51, 43.78], [1.68, 8.51, 43.77], [1.05, 6.91, 42.91], [4.25, 6.91, 42.92], [3.62, 6.91, 41.14], [1.68, 6.91, 41.12], [1.05, 5.32, 40.27], [4.25, 5.32, 40.28], [3.62, 8.51, 38.49], [1.68, 8.51, 38.48], [1.05, 6.91, 37.62], [4.25, 6.91, 37.64], [3.63, 6.91, 35.85], [1.68, 6.9, 35.8], [1.03, 5.29, 34.99], [4.25, 5.31, 35.01], [3.62, 8.51, 33.12], [1.68, 8.51, 33.14], [0.9, 6.9, 32.62], [4.25, 6.87, 32.4]], "relaxed_positions_A": [[1.29, 7.73, 7.05], [1.28, 3.78, 7.53], [3.86, 5.86, 8.28], [1.29, 0.98, 8.75], [3.86, 9.0, 9.4], [3.86, 3.12, 10.38], [1.29, 6.47, 10.74], [1.28, 0.75, 11.91], [3.86, 8.6, 12.61], [1.29, 3.81, 12.66], [3.86, 5.54, 13.43], [3.86, 1.68, 14.51], [1.29, 7.89, 14.81], [1.29, 4.03, 15.9], [3.86, 5.76, 16.66], [1.29, 0.97, 16.72], [3.86, 8.82, 17.49], [3.86, 3.11, 18.57], [1.29, 6.46, 18.87], [1.29, 0.75, 19.95], [3.86, 8.6, 20.72], [1.29, 3.81, 20.77], [3.86, 5.54, 21.54], [3.86, 1.68, 22.62], [1.29, 7.89, 22.92], [1.29, 4.03, 24.01], [3.86, 5.76, 24.77], [1.29, 0.97, 24.83], [3.84, 8.78, 25.53], [3.84, 3.1, 26.68], [1.28, 6.41, 27.23], [1.23, 0.53, 28.07], [3.77, 8.51, 28.6], [1.28, 3.69, 29.37], [3.84, 5.73, 30.13], [3.81, 1.88, 30.32], [3.55, 2.13, 48.79], [1.78, 2.13, 48.94], [1.14, 0.54, 48.26], [4.34, 0.54, 48.23], [3.65, 0.54, 46.37], [1.73, 0.54, 46.38], [1.12, 8.51, 45.56], [4.31, 8.51, 45.57], [3.67, 2.13, 43.77], [1.73, 2.13, 43.76], [1.1, 0.54, 42.9], [4.3, 0.54, 42.91], [3.67, 0.54, 41.13], [1.73, 0.54, 41.11], [1.1, 8.51, 40.26], [4.3, 8.51, 40.27], [3.67, 2.13, 38.48], [1.73, 2.13, 38.47], [1.1, 0.54, 37.61], [4.3, 0.54, 37.62], [3.68, 0.53, 35.83], [1.73, 0.54, 35.81], [1.09, 8.51, 34.99], [4.29, 8.51, 34.97], [3.69, 2.18, 33.26], [1.75, 2.15, 33.14], [1.01, 0.55, 32.52], [4.33, 0.59, 32.46], [3.55, 5.32, 48.79], [1.78, 5.32, 48.94], [1.14, 3.73, 48.26], [4.34, 3.73, 48.23], [3.65, 3.73, 46.37], [1.73, 3.73, 46.38], [1.12, 2.13, 45.56], [4.31, 2.13, 45.57], [3.67, 5.32, 43.77], [1.73, 5.32, 43.76], [1.1, 3.73, 42.9], [4.3, 3.73, 42.91], [3.67, 3.73, 41.13], [1.73, 3.73, 41.11], [1.1, 2.13, 40.26], [4.3, 2.13, 40.27], [3.67, 5.32, 38.48], [1.73, 5.32, 38.47], [1.1, 3.73, 37.61], [4.3, 3.73, 37.62], [3.67, 3.73, 35.85], [1.73, 3.73, 35.82], [1.09, 2.16, 34.96], [4.31, 2.14, 35.04], [3.69, 5.27, 33.21], [1.75, 5.31, 33.13], [1.04, 3.73, 32.15], [4.3, 3.72, 32.37], [3.55, 8.51, 48.79], [1.78, 8.51, 48.94], [1.14, 6.92, 48.26], [4.34, 6.92, 48.23], [3.65, 6.92, 46.37], [1.73, 6.92, 46.38], [1.12, 5.32, 45.56], [4.31, 5.32, 45.57], [3.67, 8.51, 43.77], [1.73, 8.51, 43.76], [1.1, 6.92, 42.9], [4.3, 6.92, 42.91], [3.67, 6.92, 41.13], [1.73, 6.92, 41.11], [1.1, 5.32, 40.26], [4.3, 5.32, 40.27], [3.67, 8.51, 38.48], [1.73, 8.51, 38.47], [1.1, 6.92, 37.61], [4.3, 6.92, 37.62], [3.67, 6.92, 35.82], [1.72, 6.91, 35.81], [1.09, 5.3, 34.96], [4.3, 5.31, 35.01], [3.7, 8.51, 33.1], [1.74, 8.51, 33.15], [0.99, 6.91, 32.54], [4.33, 6.87, 32.41]], "largest_force_eV_per_A": 0.049}, "run_times": ["structure search with the learned potential PET-MAD and D3 (120 atoms): 173 s on 16 vCPUs (AMD EPYC).", "r²SCAN+rVV10 potentials and edges of a bulk crystal in our DFT code, 2 runs (4 to 12 atoms): 4 to 7 s each on 16 vCPUs (AMD EPYC).", "HSE06 band edges of a bulk crystal in our DFT code, 2 runs (4 to 12 atoms): 8 to 15 s each on 16 vCPUs (Intel Xeon).", "r²SCAN+rVV10 relaxation of a slab in our DFT code, 3 runs (36 to 120 atoms): 45 to 791 s each on 16 vCPUs (Intel Xeon).", "r²SCAN+rVV10 single point of a slab in our DFT code, 3 runs (36 to 120 atoms): 41 to 140 s each on 16 vCPUs (Intel Xeon)."]}